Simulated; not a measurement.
{"formula": "Mg2PdO4", "space_group": "Cmmm", "property": "lattice thermal conductivity", "of": {"temperature_K": 300}, "method": {"name": "the phonons' Boltzmann equation with three-phonon, four-phonon and isotope scattering, and wave-like tunnelling between branches, on forces from r²SCAN", "program": "The DFT code, phono3py 4.13 and FourPhonon 1.3, with our own scripts for the force constants", "known_error": "In our test of r²SCAN near 300 K on 44 crystals that are bonded in three dimensions, it lay typically 13% above single crystals' measured values and 50% above polycrystals', and one in ten was off by a factor of 2."}, "notes": ["The conductivity is a mean over directions, for the perfect lattice as it is at 0 K, whether or not that survives to this temperature.", "The force constants were fitted to the forces in 148 randomly displaced supercells, with Born charges found by perturbation theory with r²SCAN.", "The strongest bonds set the cubic forces' share, which says little of a loosely held atom.", "The carriers' medians are weighted by the heat that each mode carries, and that of the free path needn't be the product of the other two. These medians follow whichever modes still carry the heat, so more scattering can raise them.", "The carriers' speed along a direction is only its part that way, and the figures that name no direction are of the mean.", "Branches are counted from the lowest at each wavevector.", "The phonons' mesh has 1,530 wavevectors, and a listed mode's share of the heat is that of all its equivalent wavevectors together. The modes nearest Γ also stand for the longer waves that the mesh misses, so their shares, and those of the lowest frequencies, depend on the mesh.", "Tunnelling between branches is in the conductivity, and is left out of the shares of the heat and of the medians.", "The grains' walls are taken to scatter every phonon. The values by axis within one grain include tunnelling.", "The crystal is taken as perfectly ordered, and any mixing of its elements on one kind of site, as in a solid solution, would usually lower the conductivity, and greatly if their masses differ widely.", "An element's sites are numbered in the order in which the structure lists them.", "Wavevectors q are in the reciprocal axes of the conventional cell. After ≡ comes the shortest equivalent one.", "The remaining notes are on the crystal's structure and ground state.", "In our tests on compounds of Rh, Ir, Pd, Pt or Au with oxygen or a halogen, the gap in r²SCAN was typically 30 to 50% narrower than HSE06's, which may itself be too wide."], "values": {"conductivity_W_per_m_K": 25, "conductivity_by_axis_W_per_m_K": {"a": 15, "b": 13, "c": 48}, "isotopically_pure_conductivity_W_per_m_K": 27, "conductivity_in_100_nm_grains_W_per_m_K": 16, "conductivity_by_axis_within_one_100_nm_grain_W_per_m_K": {"a": 9.4, "b": 6.8, "c": 32}, "frequency_below_which_heat_is_carried_in_100_nm_grains_cm-1": {"50%": 173, "90%": 354}, "percent_of_heat_by_the_lowest_three_branches_in_100_nm_grains": 61, "lattice_thermal_diffusivity_mm2_per_s": 9.0, "isochoric_heat_capacity_MJ_per_m3_K": 2.8, "heat_carriers": {"median_free_path_nm": 37, "median_speed_km_per_s": 4.0, "median_lifetime_ps": 8.1, "percent_of_heat_capacity_that_carries_half_the_heat": 2.9}, "heat_carriers_along_the_best_direction": {"median_speed_km_per_s": 3.9, "median_lifetime_ps": 7.2, "percent_of_heat_capacity_that_carries_half_the_heat": 2.7}, "heat_carriers_along_the_worst_direction": {"median_speed_km_per_s": 3.1, "median_lifetime_ps": 17, "percent_of_heat_capacity_that_carries_half_the_heat": 0.31}, "frequency_below_which_heat_is_carried_cm-1": {"50%": 135, "90%": 299}, "percent_of_heat_by_frequency_cm-1": {"0 to 50": 14, "50 to 100": 23, "100 to 150": 16, "150 to 200": 17, "200 to 250": 14, "250 to 300": 5, "300 to 350": 3, "350 to 400": 2, "over 400": 5}, "percent_of_heat_by_branch": {"1": 19, "2": 28, "3": 25, "4": 10, "5": 6, "6": 2, "7 to 21": 10}, "modes_that_carry_the_most_heat": [{"branch": 3, "at": "q = (0, 0, 1/17)", "equivalent_wavevectors": 2, "frequency_cm-1": 53, "speed_km_per_s": 8.1, "lifetime_ps": 88, "percent_of_heat": 2.8}, {"branch": 2, "at": "q = (0, 0, 1/17)", "equivalent_wavevectors": 2, "frequency_cm-1": 26, "speed_km_per_s": 4.0, "lifetime_ps": 270, "percent_of_heat": 2.1}, {"branch": 2, "at": "q = (1/9, 1/5, 1/17)", "equivalent_wavevectors": 8, "frequency_cm-1": 55, "speed_km_per_s": 4.5, "lifetime_ps": 54, "percent_of_heat": 1.8}, {"branch": 2, "at": "q = (0, 1/5, 0)", "equivalent_wavevectors": 2, "frequency_cm-1": 31, "speed_km_per_s": 3.9, "lifetime_ps": 190, "percent_of_heat": 1.8}, {"branch": 3, "at": "q = (0, 1/5, 1/17)", "equivalent_wavevectors": 4, "frequency_cm-1": 73, "speed_km_per_s": 7.0, "lifetime_ps": 36, "percent_of_heat": 1.7}, {"branch": 3, "at": "q = (1/9, 0, 0)", "equivalent_wavevectors": 2, "frequency_cm-1": 40, "speed_km_per_s": 6.1, "lifetime_ps": 96, "percent_of_heat": 1.6}, {"branch": 1, "at": "q = (1/9, 0, 0)", "equivalent_wavevectors": 2, "frequency_cm-1": 23, "speed_km_per_s": 3.6, "lifetime_ps": 260, "percent_of_heat": 1.6}, {"branch": 1, "at": "q = (1/9, 0, 1/17)", "equivalent_wavevectors": 4, "frequency_cm-1": 35, "speed_km_per_s": 3.8, "lifetime_ps": 120, "percent_of_heat": 1.6}], "heat_capacity_weighted_anharmonic_linewidth_percent_of_frequency": 1.1, "cubic_forces_at_classical_thermal_displacements_percent_of_harmonic": 14, "four_phonon_percent_of_heat_carrying_phonons_scattering": 5, "tunnelling_percent_of_conductivity": 1}, "structure": {"cell": {"a": 5.951, "b": 8.487, "c": 3.001}, "sites": [["Mg", "4e", 0.25, 0.25, 0], ["Pd", "2c", 0.5, 0, 0.5], ["O", "4g", 0.2777, 0, 0], ["O", "4j", 0, 0.2635, 0.5]], "relaxed_in": "r²SCAN", "starting_structure": "a guess, made by putting other elements into another crystal's structure, and relaxing or resizing it with learned potentials"}, "ground_state": {"method": "r²SCAN", "program": "dft", "energy_above_hull_meV_per_atom": 0, "magnetic_order": "none"}, "notes_on_the_results": {"notes": ["The conductivity would be 6% higher without four-phonon scattering, and 1% lower in the relaxation-time approximation.", "Our own correction for the longest sound waves, which phono3py's mesh samples poorly, gives 9% of the conductivity.", "By the fitted force constants, the lowest optical mode at Γ is 168 cm⁻¹, with 69% of its kinetic energy on Mg and 22% on Pd; and the lowest mode of the waves that double the cell, at the zone-boundary point q = (1, 0, 0) ≡ (0, 1, 0), is 78 cm⁻¹, with 68% of its kinetic energy on Mg and 32% on O (25% on O2). A mode can be low because its atoms are heavy, so these shares needn't show which atom is held most loosely.", "A separate calculation of its harmonic spectrum, by frozen waves, found no imaginary mode at its own wavevectors."]}, "run_times": {"this_property": ["Drawing of randomly displaced supercells: 1 s on 4 vCPUs (AMD EPYC).", "r²SCAN single point, 134 runs: from 6 s (21 atoms, 3×3×3 k-mesh) to 22 s (35 atoms, 18 k-points) on 4 vCPUs (AMD EPYC), summing to 29 min.", "r²SCAN single point, 18 runs (35 atoms): from 6 s to 14 s (both of those: 24 k-points) on 16 vCPUs (AMD EPYC), summing to 2.9 min.", "r²SCAN DFPT permittivity and Born charges with their ground state (7 atoms, 224 k-points, further k-points of its own for the field's response): 11 s on 16 vCPUs (AMD EPYC).", "phono3py and FourPhonon, phonon Boltzmann transport with three-phonon scattering and randomly sampled four-phonon processes, after a fit of force constants to given forces (7 atoms, 1,530 three-phonon q-points): 6.5 min on 16 vCPUs (AMD EPYC).", "Together these used 4.5 vCPU-hours."]}}